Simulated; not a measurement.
{"material": "amorphous Si₆₅Sc₂₈Y₇ oxide", "family": "silicate, aluminate and oxynitride glasses", "design": {"Al": 0, "Mg": 0, "Sr": 0, "La": 0, "Y": 7, "Sc": 28, "Ta": 0, "Ti": 0, "nitrogen": 0}, "nominal_atomic_percent": {"Si": 23.01, "Sc": 9.91, "Y": 2.48, "O": 64.6}, "method": "One small cell of this glass, which a learned potential quenched from the melt. r²SCAN in the DFT code relaxed the atoms without spin, in a cell whose volume the potential had set, and HSE06 was run on the result. A gap lies between a cell's highest filled and lowest empty levels at Γ, so tail and defect states count. The formation energy is from the elements' crystals and O₂ and N₂ molecules, with no correction. The quench is many orders of magnitude faster than any real melt's, and the glass has no hydrogen or pores, so a deposited film may be denser or lighter. This composition may crystallise or unmix when it is really melted.", "check_against_measurements": "None of these values has been checked against measurements.", "atoms_in_the_cell": {"O": 53, "Sc": 8, "Si": 19, "Y": 2}, "shows_crystalline_order": false, "formation_energy_ev_per_atom": -3.155, "r2scan_gap_ev": 4.772, "hse06_gap_ev": 6.111, "relaxation": {"converged": true, "steps": 11, "energy_change_ev": -0.157, "largest_force_left_ev_per_angstrom": 0.055}, "structure_from_the_learned_potential": {"cubic_cell_side_angstrom": 10.463, "positions_angstrom": {"O": [[3.988, 5.194, 1.096], [3.924, 0.783, 2.539], [3.826, 1.96, 5.328], [7.333, 6.292, 8.159], [0.421, 3.686, 8.096], [1.463, 7.581, 5.228], [7.946, 10.04, 0.886], [5.187, 8.437, 4.472], [10.358, 1.16, 7.136], [1.798, 8.765, 7.534], [3.892, 4.838, 9.088], [1.063, 6.07, 7.28], [9.771, 5.138, 3.676], [7.375, 1.525, 2.599], [3.821, 7.421, 10.044], [9.521, 5.585, 9.506], [0.453, 3.808, 0.591], [7.083, 1.898, 10.398], [4.706, 10.404, 7.23], [8.753, 7.724, 6.388], [0.508, 1.591, 9.621], [10.035, 6.242, 1.408], [7.078, 5.122, 0.083], [3.893, 3.707, 3.36], [7.108, 1.051, 6.771], [9.05, 7.552, 3.69], [10.124, 9.492, 5.202], [0.634, 3.977, 5.577], [7.868, 9.878, 8.7], [7.68, 9.64, 5.058], [6.835, 6.11, 5.611], [5.457, 2.761, 8.39], [4.506, 6.258, 3.47], [5.796, 9.225, 10.047], [7.985, 7.629, 10.274], [3.435, 10.117, 0.122], [6.114, 2.585, 4.517], [8.744, 2.869, 4.509], [0.621, 2.742, 3.335], [2.357, 1.941, 7.797], [1.687, 5.93, 10.242], [2.048, 5.573, 2.851], [1.107, 8.773, 3.056], [9.094, 5.124, 6.696], [4.509, 4.419, 5.855], [1.854, 1.557, 1.304], [9.539, 1.639, 1.248], [2.174, 10.253, 5.096], [3.51, 6.916, 6.789], [4.256, 2.236, 0.306], [7.203, 4.207, 2.739], [6.709, 7.258, 2.473], [4.47, 8.442, 1.856]], "Sc": [[0.535, 6.771, 3.14], [5.716, 3.518, 10.256], [4.925, 6.511, 5.557], [3.834, 3.473, 7.639], [6.14, 0.846, 8.449], [8.749, 0.025, 6.87], [2.758, 10.456, 7.105], [8.168, 5.949, 2.472]], "Si": [[0.739, 2.093, 8.12], [0.465, 2.195, 0.654], [7.964, 6.112, 9.642], [7.993, 6.294, 6.683], [5.297, 7.705, 3.019], [3.307, 5.874, 10.186], [7.977, 1.197, 1.11], [8.796, 8.506, 4.925], [3.458, 1.057, 1.022], [3.554, 5.17, 2.665], [1.97, 7.34, 6.809], [1.15, 9.091, 4.613], [0.21, 5.37, 0.189], [7.459, 9.135, 10.094], [0.176, 4.773, 6.923], [4.367, 8.778, 0.28], [4.641, 3.24, 4.756], [10.164, 3.684, 4.233], [7.431, 2.858, 3.548]], "Y": [[5.728, 0.162, 5.231], [2.307, 1.557, 3.688]]}}, "structure_relaxed_by_dft": {"cubic_cell_side_angstrom": 10.463, "positions_angstrom": {"O": [[3.96, 5.203, 1.091], [3.9, 0.742, 2.549], [3.904, 1.987, 5.317], [7.378, 6.436, 8.102], [0.382, 3.673, 8.123], [1.442, 7.595, 5.278], [7.88, 10.01, 0.904], [5.165, 8.466, 4.464], [10.282, 1.124, 7.22], [1.804, 8.706, 7.606], [3.825, 4.796, 9.072], [1.172, 5.992, 7.28], [9.818, 5.21, 3.777], [7.34, 1.598, 2.52], [3.758, 7.39, 10.012], [9.46, 5.569, 9.553], [0.386, 3.79, 0.621], [7.027, 1.82, 10.319], [4.685, 10.362, 7.211], [8.835, 7.822, 6.365], [0.631, 1.585, 9.636], [10.035, 6.241, 1.447], [6.93, 5.027, 10.299], [3.963, 3.725, 3.344], [7.09, 1.004, 6.822], [9.134, 7.646, 3.67], [10.162, 9.589, 5.177], [0.637, 3.905, 5.613], [7.807, 9.802, 8.727], [7.681, 9.678, 5.065], [6.932, 6.22, 5.537], [5.354, 2.683, 8.335], [4.564, 6.259, 3.475], [5.74, 9.192, 10.052], [7.893, 7.559, 10.342], [3.392, 10.082, 0.118], [6.184, 2.628, 4.499], [8.796, 2.886, 4.428], [0.679, 2.803, 3.31], [2.316, 1.931, 7.688], [1.64, 5.888, 10.252], [2.095, 5.603, 2.917], [1.217, 8.816, 3.106], [9.143, 5.197, 6.679], [4.571, 4.436, 5.848], [1.813, 1.516, 1.372], [9.494, 1.613, 1.157], [2.215, 10.255, 5.203], [3.569, 6.95, 6.765], [4.186, 2.184, 0.297], [7.282, 4.282, 2.711], [6.731, 7.329, 2.497], [4.429, 8.403, 1.847]], "Sc": [[0.601, 6.83, 3.121], [5.635, 3.45, 10.189], [4.986, 6.529, 5.547], [3.786, 3.461, 7.58], [6.097, 0.77, 8.474], [8.717, 10.414, 6.948], [2.732, 10.395, 7.196], [8.212, 6.042, 2.628]], "Si": [[0.723, 2.086, 8.119], [0.459, 2.175, 0.667], [7.896, 6.086, 9.602], [8.066, 6.394, 6.645], [5.304, 7.73, 3.018], [3.259, 5.836, 10.18], [7.935, 1.175, 1.057], [8.854, 8.6, 4.894], [3.403, 1.014, 1.041], [3.586, 5.188, 2.676], [2.01, 7.313, 6.823], [1.195, 9.109, 4.662], [0.16, 5.348, 0.224], [7.401, 9.074, 10.131], [0.197, 4.751, 6.93], [4.31, 8.736, 0.275], [4.708, 3.264, 4.739], [10.212, 3.713, 4.224], [7.475, 2.91, 3.491]], "Y": [[5.711, 0.186, 5.242], [2.311, 1.539, 3.732]]}}, "run_times": ["a learned potential's quench at 7 K/ps in LAMMPS, 4 melts to a run, 4 runs (401 atoms): 3,614 to 4,627 s each on 4 vCPUs (AMD EPYC).", "a learned potential's quench of 6 small cells in LAMMPS (79 atoms): 202 s on 4 vCPUs (AMD EPYC).", "r²SCAN relaxation, 6 runs (79 to 82 atoms): 44 to 86 s each on 16 vCPUs (Intel Xeon).", "r²SCAN single point, 6 runs (79 to 82 atoms): 7 to 11 s each on 16 vCPUs (Intel Xeon).", "HSE06 single point, 6 runs (79 to 82 atoms): 21 to 31 s each on 16 vCPUs (Intel Xeon)."]}